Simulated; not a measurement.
{"formula": "GaSiS3", "space_group": "P-31m", "property": "band gap", "method": {"name": "HSE06, without phonons or spin–orbit coupling, but for the values that name the coupling", "program": "dft", "known_error": "In our tests on 150 semiconductors to which it gave 1 to 4 eV, HSE06 missed the measured gap by 0.3 eV on average, and was up to about 1 eV too narrow in ionic ones."}, "notes": ["HSE06's band edges were sought on its k-mesh, at points where the ground state's bands lie at or near their edges, and where its own levels pointed to a narrower gap. So a place that symmetry doesn't fix is usually taken from those bands, and is only rough.", "Coordinates of k are in the reciprocal axes of the conventional cell."], "values": {"band_gap_eV": 2.22, "gap_type": "indirect", "valence_top_at": "near k = (0.29, 0.24, 0.14)", "conduction_bottom_at": "Γ", "least_direct_gap_eV": 2.65, "least_direct_gap_at": "near k = (0.4, 0.2, 0.08)", "band_gap_with_spin_orbit_eV": 2.22}, "structure": {"cell": {"a": 5.981, "c": 6.436}, "sites": [["Ga", "2c", "1/3", "2/3", 0], ["Si", "2e", 0, 0, 0.173], ["S", "6k", 0.3483, 0, 0.2448]], "relaxed_in": "r²SCAN+rVV10", "starting_structure": "a guess, made by putting other elements into a structure that a learned potential had relaxed, and scaling its cell"}, "ground_state": {"method": "r²SCAN+rVV10", "program": "dft", "energy_above_hull_meV_per_atom": 107, "band_gap_eV": 1.65, "magnetic_order": "none"}, "notes_on_the_results": {"notes": ["Spin–orbit coupling doesn't change the gap in r²SCAN on this structure, and so is taken not to change HSE06's."]}, "run_times": {"this_property": ["HSE06 single point with band energies (10 atoms, 4×4×4 k-mesh, bands at 3 k-points): 20 s on 16 vCPUs (AMD EPYC).", "r²SCAN single point, 2 runs (10 atoms): 7 s (4×4×4 k-mesh) and 12 s (294 k-points) on 4 vCPUs (AMD EPYC).", "r²SCAN single point with band energies, 5 runs (10 atoms, 4×4×4 k-mesh): from 8 s (bands at 63 k-points) to 11 s (bands at 21 k-points) on 4 vCPUs (AMD EPYC), summing to 48 s.", "r²SCAN+SOC single point with band energies (10 atoms, 4×4×4 k-mesh, with a search for the band edges over many further k-points): 9 s on 16 vCPUs (AMD EPYC).", "Together these used 12 vCPU-minutes.", "Of these, the runs added for a study of the band edges with spin–orbit coupling (methods run: r²SCAN, r²SCAN+SOC) used 6.9 vCPU-minutes.", "A calculation may also rest on runs that weren't added for it."]}}